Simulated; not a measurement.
{"formula": "Ti2Rh3Sn2", "space_group": "R3m", "property": "orbital make-up of the electronic states", "method": {"name": "r²SCAN, with Löwdin's projections of the states", "program": "our DFT code", "known_error": "In our tests on 61 crystals, our DFT code and VASP agreed within 0.05 eV on a centre and 1 point on a share nine times in ten, but another choice of orbitals often changes a share by 10 to 60% of itself, and typically moves a centre by 0.1 eV, or by 0.3 for an early metal's d and 0.7 for a metal's p."}, "notes": ["Our DFT code projects the states on free atoms' orbitals, made orthogonal by Löwdin's method, and our own script averages over energy, so counts and shares are approximate.", "A shell's centre is the mean energy of the middle 80% of its filled states, over all its element's atoms, and its marks are the means around their 10% and 90% points. Its count includes its share of the bonds, so a formally empty shell has one too.", "Energies are from the Fermi level, and states are counted down to −12 eV, or −17 for Ti 3d, Sn 5s and Sn 5p. A shell may have gaps between its marks, so its centre is a mean and needn't be a level. Weight in a distant band can pull a mark far out, and the centre too.", "Densities of states are of both spins, and are converged to about 5%, except beside narrow peaks and in dips. Those at the Fermi level are averaged over about 0.1 eV, so beside a steep edge they take in its tail.", "The rest of the states lies in shells that aren't named, such as most elements' outer s, or in no orbital, as between the atoms. Most metals' empty p shells aren't projected on, so their neighbours' counts and shares take in part of that weight.", "These states are calculated without spin–orbit coupling, which would split Sn 5p.", "The remaining notes are on the crystal's structure and ground state.", "The magnetic orders were compared without spin–orbit coupling, which is strong on Rh, and can change which is lowest."], "caution": "The crystal's structure or ground state is in some doubt; see the notes after the results.", "structure": {"cell": {"a": 4.397, "c": 21.418}, "sites": [["Ti", "3a", 0, 0, 0], ["Ti", "3a", 0, 0, 0.4928], ["Rh", "3a", 0, 0, 0.1237], ["Rh", "3a", 0, 0, 0.6192], ["Rh", "3a", 0, 0, 0.8712], ["Sn", "3a", 0, 0, 0.2524], ["Sn", "3a", 0, 0, 0.7425]], "relaxed_in": "r²SCAN", "starting_structure": "a guess, made by putting other elements into another crystal's structure, and relaxing or resizing it with learned potentials"}, "values": {"filled_shells": {"Ti 3d": {"electrons_per_atom": 2.7, "centre_eV": -2.51, "lower_mark_eV": -5.2, "upper_mark_eV": -0.6}, "Rh 4d": {"electrons_per_atom": 8.4, "centre_eV": -3.39, "lower_mark_eV": -5.1, "upper_mark_eV": -1.9}, "Sn 5s": {"electrons_per_atom": 1.3, "centre_eV": -8.68, "lower_mark_eV": -9.9, "upper_mark_eV": -3.9}, "Sn 5p": {"electrons_per_atom": 2.9, "centre_eV": -3.85, "lower_mark_eV": -5.9, "upper_mark_eV": -1.2}}, "states_at_the_fermi_level_per_eV_per_atom": 0.76, "mean_states_per_eV_per_atom_in_ranges_from_the_fermi_level": {"−1.5 to 0 eV": 0.45, "−0.3 to 0 eV": 0.48, "0 to 0.3 eV": 0.78, "0 to 1.5 eV": 1.26}, "shares_at_the_fermi_level_percent": {"Rh 4d": 41, "Ti 3d": 41, "Sn 5p": 14, "Sn 5s": 1, "the rest": 3}, "states_at_the_fermi_level_per_eV_per_atom_of_its_element": {"Ti 3d": 1.1, "Rh 4d": 0.73, "Sn 5s": 0.019, "Sn 5p": 0.37}}, "ground_state": {"method": "r²SCAN", "program": "our DFT code", "energy_above_hull_meV_per_atom": 0, "magnetic_order": "ferromagnetic"}, "notes_on_the_results": {"notes": ["Within 1.5 eV of the Fermi level the density of states, per eV and atom and averaged over about 0.1 eV, is highest (2.03) at +1.00 eV. Within 1.5 eV of the Fermi level it is lowest (0.037) at −0.35 eV.", "The remaining notes are on the crystal's structure and ground state.", "DFT often gives a metal weak moments that the real one lacks, so this one's may not be real."]}, "run_times": {"this_property": ["Our DFT code, r²SCAN single point with density of states (7 atoms, 10×10×10 k-mesh, 18×18×18 k-mesh for the density of states, spin-polarised): 1.8 min on 16 vCPUs (AMD EPYC)."]}}